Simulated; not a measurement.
{"material": "Fm-3m Pt(110) on C2/m Ga₂O₃(100)", "family": "metals on semiconductors and insulators", "design": {"substrate": "Ga2O3", "film": "Pt", "fit": 1}, "method": "One abrupt interface between two stoichiometric slabs in vacuum, at 0 K, with the film strained to the substrate. Indices are on the axes of each space group's standard setting. Each crystal was relaxed beforehand in r²SCAN+rVV10 in VASP. The learned potential PET-MAD ranked its faces and endings, and with D3 chose the arrangement, and but for magnetic metals and some other magnets set the film's thinning and inner displacements and each slab's far face, which DFT holds as they are. r²SCAN+rVV10 in our DFT code (PAW, 480 eV, dipole correction) relaxed up to 6 Å on each side of the interface, and the same atoms of each slab alone, for up to three pairs of endings. The values are those of the pair with the highest work of separation less the cost of its two cuts, which is the potential's less what the bare slabs gain in DFT. Band edges are those of the unstrained bulk crystals in HSE06, plus any spin–orbit shift from r²SCAN in VASP, lined up by the atoms' potentials in each slab's middle, and followed to the interface along any field there.", "check_against_measurements": {"summary": "The barriers were compared with published measurements on 249 pairs, whatever face was measured and with a pair's two barriers related by its measured gap, and were 0.45 eV off for electrons and 0.53 for holes (root mean square), with the largest misses on wide gaps. Their differences between two substrates under one metal beat predicting none, though for electrons only narrowly without the gaps of over 5 eV, but those between two metals on one substrate didn't: they were 0.44 eV off against 0.38, though 70% of those measured at 0.2 eV or more had the right sign. The works were compared with those of 62 pairs, mostly from liquid drops on ceramics or glass and then raised by 28% (the median by which the solid metals' calculated surface energies exceed their liquids' measured surface tensions), and were 0.76 J/m² too high on average, most of all on nitrides, SiC and diamond, and their differences were worse than predicting none (1.04 against 0.54 J/m²). The dipole is unchecked. Where two metals' barriers were calculated to differ by 0.65 eV or more, the measured difference was typically a third of that, so a ranking of metals is the calculation's, and may not hold in real contacts. The 25 electron barriers that were calculated at 0.6 eV or less, with 1.5 eV or more for holes, were 0.5 eV too low on average. About a fifth of the library was added after this comparison: most of its magnets, ordered alloys and semimetals, every crystal of over 24 atoms, and those with Pr, Nd or a noble gas. Eleven electron barriers with those metals, seven of them Cr's, were then 0.77 eV off, or 0.43 without Cr on BN, which was 2.2 eV too low. Three more were stopped unfinished.", "properties": {"electron barrier": {"bar": "missed, with an error in a change of substrate of 0.63 eV, against a bar of 0.40 and 1.31 for predicting no change", "least_change_taken_as_resolved": "0.65 eV"}, "hole barrier": {"bar": "missed, with an error in a change of substrate of 0.80 eV, against a bar of 0.40 and 1.71 for predicting no change", "least_change_taken_as_resolved": "0.8 eV"}}, "failed": {"a barrier's change between two metals on one substrate": "an error of 0.44 eV, against a bar of 0.40 and 0.38 for predicting no change", "work of separation": "an error in a change of 1.04 J/m², against a bar of 0.45 and 0.54 for predicting no change"}}, "known_limit": "Against measurements of liquid metals on crystals with a gap, this method's works of separation did worse than predicting no change. They are those of ideal, clean faces, and can be many times the measured ones, above all on diamond, SiC and nitrides. Our DFT code often warns that a k-mesh, which is shifted off Γ, lacks the crystal's symmetry. For 107 bulk crystals with that warning, the HSE06 gaps were within 0.1 eV of VASP's. Its effect on the slabs is untested.", "warnings": ["Nothing tests how far the two crystals would react in time, or whether this interface could be grown. Other faces, endings or oxygen contents can give very different values."], "substrate": {"formula": "Ga2O3", "space_group": "C2/m", "lattice_lengths_A": [12.235, 3.04, 5.807], "face": "(100)", "cells_in_the_ending": 1, "outer_planes_before_relaxing": "GaO₂, Ga at 1.0 Å, O₂ at 2.1 Å", "on_the_relaxed_bare_face": "each element's outermost atom lies at a depth of 0.0 Å for O and 0.3 Å for Ga", "hse06_gap_eV": 4.17, "r2scan_rvv10_gap_without_spin_orbit_coupling_eV": 2.97, "spin_orbit_coupling_included": true, "bare_ionisation_energy_eV": 8.13, "bare_electron_affinity_eV": 3.97}, "film": {"formula": "Pt", "space_group": "Fm-3m", "lattice_lengths_A": [3.935, 3.935, 3.935], "face": "(110)", "cells_in_the_ending": 1, "outer_planes_before_relaxing": "Pt, Pt at 1.4 Å, Pt at 2.8 Å", "note": "The lattice lengths are the unstrained crystal's, and the bare levels the strained film's.", "bare_work_function_eV": 5.48}, "fit": "5 cells of Pt(110) on 3 of Ga₂O₃(100), with [1-11] along [011], in 53.0 Å² and 165 atoms; the film is strained by +0.7% and −4.0% in the plane and +2.8% along its normal", "values": {"electron_barrier_eV": 0.77, "hole_barrier_eV": 3.4, "work_of_separation_J_per_m2": 1.09, "shortest_distance_across_A": 2.27, "interface_dipole_eV": 0.74}, "standard_errors": {}, "definitions": {"electron_barrier_eV": "The substrate's conduction edge less the Fermi level.", "hole_barrier_eV": "The Fermi level less the substrate's valence edge.", "work_of_separation_J_per_m2": "The energy to part the interface into two relaxed slabs, with the film still strained.", "shortest_distance_across_A": "The shortest distance between an atom of the substrate and one of the film.", "interface_dipole_eV": "How far joining raises the film's levels against the substrate's, from where a common vacuum level puts them."}, "search": ["the learned potential PET-MAD, with D3's dispersion, relaxed 32 placings, and has a work of separation of 1.14 J/m² for this one", "Ga₂O₃ ends, before relaxing and in one cell of its face, in GaO₂, Ga at 1.0 Å, O₂ at 2.1 Å"], "other_endings": [], "bonding": "shortest distance across 2.27 Å (Pt–O, the film's atom first); contacts within 1.17 times their covalent radii and 0.7 Å of both atoms' shortest: Pt–O 7.6 per nm² at 2.27–2.32 Å, Pt–Ga 5.7 per nm² at 2.47–2.63 Å", "structure": {"cell_A": [[3.04, 5.807, 0.0], [-6.079, 5.807, 0.0], [0.0, 0.0, 50.4]], "symbols": "O O Ga Ga O O Ga Ga O O O O Ga Ga O O Ga Ga O O O O Ga Ga O O Ga Ga O O O O Ga Ga O O Ga Ga O O O O Ga Ga O O Ga Ga O O O O Ga Ga O O Ga Ga O O O O Ga Ga O O Ga Ga O O O O Ga Ga O O Ga Ga O O O O Ga Ga O O Ga Ga O O O O Ga Ga O O Ga Ga O O O O Ga Ga O O Ga Ga O O O O Ga Ga O O Ga Ga O O Pt Pt Pt Pt Pt Pt Pt Pt Pt Pt Pt Pt Pt Pt Pt Pt Pt Pt Pt Pt Pt Pt Pt Pt Pt Pt Pt Pt Pt Pt Pt Pt Pt Pt Pt Pt Pt Pt Pt Pt Pt Pt Pt Pt Pt", "substrate_atoms": 120, "positions_from_the_learned_potential_A": [[-1.52, 7.03, 7.61], [-4.56, 4.52, 7.62], [-3.04, 11.58, 7.88], [-1.52, 8.67, 8.48], [-3.04, 8.66, 9.54], [-3.04, 5.8, 9.77], [-4.56, 5.77, 10.79], [-3.04, 2.96, 11.49], [-1.52, 9.96, 11.63], [-1.52, 7.38, 11.7], [-3.04, 8.56, 13.52], [-0.0, 5.95, 13.61], [-1.52, 7.16, 13.68], [-3.04, 10.15, 14.49], [-1.52, 10.11, 15.53], [-1.52, 7.29, 15.62], [-3.04, 7.25, 16.65], [-4.56, 4.43, 17.46], [-3.04, 11.45, 17.54], [-3.04, 8.84, 17.63], [-1.52, 10.01, 19.46], [-1.52, 7.41, 19.55], [-3.04, 8.62, 19.63], [-4.56, 5.8, 20.43], [-3.04, 11.56, 21.47], [-3.04, 8.75, 21.56], [-1.52, 8.71, 22.6], [-0.0, 5.89, 23.4], [-1.52, 7.1, 23.48], [-4.56, 4.49, 23.57], [-3.04, 11.47, 25.42], [-3.04, 3.06, 25.5], [-1.52, 10.07, 25.54], [-3.04, 7.26, 26.33], [-1.54, 7.21, 27.4], [-4.56, 4.38, 27.48], [-3.03, 10.2, 28.51], [-1.51, 7.29, 29.31], [-2.98, 8.56, 29.46], [-3.1, 5.94, 29.49], [-4.56, 7.03, 7.61], [1.52, 4.52, 7.62], [-0.0, 5.78, 7.88], [-4.56, 8.67, 8.48], [-0.0, 2.85, 9.54], [-3.04, 11.61, 9.77], [1.52, 5.77, 10.79], [-3.04, 8.76, 11.49], [1.52, 4.15, 11.63], [-4.56, 7.38, 11.7], [0.0, 2.75, 13.52], [-3.04, 5.95, 13.61], [-4.56, 7.16, 13.68], [0.0, 4.34, 14.49], [1.52, 4.3, 15.53], [-4.56, 7.29, 15.62], [0.0, 1.44, 16.65], [1.52, 4.43, 17.46], [0.0, 5.64, 17.54], [0.0, 3.03, 17.63], [1.52, 4.21, 19.46], [-4.56, 7.41, 19.55], [0.0, 2.81, 19.63], [1.52, 5.8, 20.43], [0.0, 5.76, 21.47], [0.0, 2.94, 21.56], [-4.56, 8.71, 22.6], [-3.04, 5.89, 23.4], [-4.56, 7.1, 23.48], [1.52, 4.49, 23.57], [0.0, 5.66, 25.42], [-3.04, 8.87, 25.48], [1.52, 4.27, 25.54], [0.0, 1.45, 26.37], [-4.54, 7.26, 27.4], [1.52, 4.38, 27.5], [0.0, 4.36, 28.51], [-4.57, 7.22, 29.31], [0.06, 2.8, 29.48], [0.01, 0.19, 29.39], [1.52, 7.03, 7.61], [-1.52, 4.52, 7.62], [-3.04, 5.78, 7.88], [-1.52, 2.87, 8.48], [-0.0, 8.66, 9.54], [-0.0, 5.8, 9.77], [-1.52, 5.77, 10.79], [-0.0, 2.96, 11.49], [-1.52, 4.15, 11.63], [-1.52, 1.57, 11.7], [0.0, 8.56, 13.52], [-0.0, 0.14, 13.61], [1.52, 7.16, 13.68], [-3.04, 4.34, 14.49], [-1.52, 4.3, 15.53], [-1.52, 1.48, 15.62], [0.0, 7.25, 16.65], [-1.52, 4.43, 17.46], [-3.04, 5.64, 17.54], [-3.04, 3.03, 17.63], [-1.52, 4.21, 19.46], [-1.52, 1.6, 19.55], [0.0, 8.62, 19.63], [-1.52, 5.8, 20.43], [-3.04, 5.76, 21.47], [-3.04, 2.94, 21.56], [-1.52, 2.9, 22.6], [-0.0, 0.08, 23.4], [1.52, 7.1, 23.48], [-1.52, 4.49, 23.57], [-3.04, 5.66, 25.41], [0.0, 3.06, 25.5], [-1.52, 4.26, 25.54], [-0.0, 7.26, 26.37], [1.52, 7.23, 27.42], [-1.52, 4.38, 27.5], [-3.05, 4.33, 28.5], [1.52, 7.26, 29.34], [-0.01, 8.52, 29.36], [-0.06, 5.92, 29.5], [-2.72, 9.61, 42.79], [1.24, 4.97, 41.55], [0.93, 2.65, 40.05], [1.23, 4.97, 38.62], [-2.72, 9.61, 37.22], [1.24, 4.94, 35.8], [-2.71, 9.58, 34.3], [1.23, 4.94, 32.97], [-2.78, 9.63, 31.47], [-1.5, 1.48, 42.79], [-0.59, 8.45, 41.55], [-0.89, 6.13, 40.05], [-0.59, 8.45, 38.62], [-1.5, 1.49, 37.22], [-0.61, 8.48, 35.79], [-1.51, 1.48, 34.51], [-0.61, 8.52, 32.85], [-1.51, 1.48, 31.82], [-3.32, 4.97, 42.79], [-5.45, 6.13, 41.55], [-2.72, 9.62, 40.05], [-5.45, 6.13, 38.62], [-3.33, 4.97, 37.22], [-5.44, 6.1, 35.79], [-3.35, 5.01, 34.28], [-5.46, 6.06, 32.85], [-3.28, 4.99, 31.51], [0.93, 2.65, 42.79], [-1.2, 3.81, 41.55], [-1.5, 1.49, 40.05], [-1.2, 3.81, 38.62], [0.93, 2.65, 37.22], [-1.21, 3.84, 35.8], [0.94, 2.6, 34.3], [-1.21, 3.83, 32.97], [0.84, 2.62, 31.59], [-0.89, 6.13, 42.79], [-3.02, 7.29, 41.55], [-3.32, 4.97, 40.05], [-3.02, 7.29, 38.62], [-0.89, 6.13, 37.22], [-3.02, 7.29, 35.78], [-0.92, 6.18, 34.3], [-3.03, 7.31, 32.8], [-0.82, 6.15, 31.6]], "relaxed_positions_A": [[-1.52, 7.03, 7.61], [-4.56, 4.52, 7.62], [-3.04, 11.58, 7.88], [-1.52, 8.67, 8.48], [-3.04, 8.66, 9.54], [-3.04, 5.8, 9.77], [-4.56, 5.77, 10.79], [-3.04, 2.96, 11.49], [-1.52, 9.96, 11.63], [-1.52, 7.38, 11.7], [-3.04, 8.56, 13.52], [0.0, 5.95, 13.61], [-1.52, 7.16, 13.68], [-3.04, 10.15, 14.49], [-1.52, 10.11, 15.53], [-1.52, 7.29, 15.62], [-3.04, 7.25, 16.65], [-4.56, 4.43, 17.46], [-3.04, 11.45, 17.54], [-3.04, 8.84, 17.63], [-1.52, 10.01, 19.46], [-1.52, 7.41, 19.55], [-3.04, 8.62, 19.63], [-4.56, 5.8, 20.43], [-3.04, 11.56, 21.47], [-3.04, 8.75, 21.56], [-1.52, 8.71, 22.6], [0.0, 5.89, 23.4], [-1.52, 7.1, 23.48], [-4.56, 4.49, 23.57], [-3.04, 11.47, 25.4], [-3.04, 3.05, 25.48], [-1.52, 10.07, 25.55], [-3.04, 7.26, 26.34], [-1.54, 7.21, 27.4], [-4.56, 4.38, 27.46], [-3.03, 10.19, 28.51], [-1.5, 7.3, 29.33], [-2.97, 8.58, 29.48], [-3.11, 5.93, 29.51], [-4.56, 7.03, 7.61], [1.52, 4.52, 7.62], [-0.0, 5.78, 7.88], [-4.56, 8.67, 8.48], [-0.0, 2.85, 9.54], [-3.04, 11.61, 9.77], [1.52, 5.77, 10.79], [-3.04, 8.76, 11.49], [1.52, 4.15, 11.63], [-4.56, 7.38, 11.7], [0.0, 2.75, 13.52], [-3.04, 5.95, 13.61], [-4.56, 7.16, 13.68], [0.0, 4.34, 14.49], [1.52, 4.3, 15.53], [-4.56, 7.29, 15.62], [0.0, 1.44, 16.65], [1.52, 4.43, 17.46], [0.0, 5.64, 17.54], [0.0, 3.03, 17.63], [1.52, 4.21, 19.46], [-4.56, 7.41, 19.55], [0.0, 2.81, 19.63], [1.52, 5.8, 20.43], [0.0, 5.76, 21.47], [0.0, 2.94, 21.56], [-4.56, 8.71, 22.6], [-3.04, 5.89, 23.4], [-4.56, 7.1, 23.48], [1.52, 4.49, 23.57], [-0.0, 5.66, 25.4], [-3.04, 8.86, 25.46], [1.52, 4.26, 25.56], [0.01, 1.45, 26.38], [-4.54, 7.26, 27.4], [1.52, 4.37, 27.49], [0.0, 4.36, 28.51], [-4.57, 7.22, 29.33], [0.06, 2.79, 29.46], [0.0, 0.19, 29.37], [1.52, 7.03, 7.61], [-1.52, 4.52, 7.62], [-3.04, 5.78, 7.88], [-1.52, 2.87, 8.48], [-0.0, 8.66, 9.54], [-0.0, 5.8, 9.77], [-1.52, 5.77, 10.79], [-0.0, 2.96, 11.49], [-1.52, 4.15, 11.63], [-1.52, 1.57, 11.7], [0.0, 8.56, 13.52], [0.0, 0.14, 13.61], [1.52, 7.16, 13.68], [-3.04, 4.34, 14.49], [-1.52, 4.3, 15.53], [-1.52, 1.48, 15.62], [0.0, 7.25, 16.65], [-1.52, 4.43, 17.46], [-3.04, 5.64, 17.54], [-3.04, 3.03, 17.63], [-1.52, 4.21, 19.46], [-1.52, 1.6, 19.55], [0.0, 8.62, 19.63], [-1.52, 5.8, 20.43], [-3.04, 5.76, 21.47], [-3.04, 2.94, 21.56], [-1.52, 2.9, 22.6], [0.0, 0.08, 23.4], [1.52, 7.1, 23.48], [-1.52, 4.49, 23.57], [-3.04, 5.66, 25.39], [0.0, 3.05, 25.49], [-1.52, 4.26, 25.56], [-0.0, 7.26, 26.38], [1.52, 7.23, 27.41], [-1.52, 4.38, 27.49], [-3.05, 4.34, 28.5], [1.52, 7.26, 29.35], [0.0, 8.52, 29.34], [-0.06, 5.92, 29.48], [-2.73, 9.61, 42.8], [1.23, 4.96, 41.56], [0.92, 2.64, 40.05], [1.22, 4.97, 38.62], [-2.73, 9.61, 37.22], [1.23, 4.94, 35.8], [-2.72, 9.58, 34.35], [1.22, 4.93, 32.96], [-2.77, 9.6, 31.56], [-1.51, 1.48, 42.8], [-0.6, 8.45, 41.56], [-0.9, 6.13, 40.05], [-0.6, 8.45, 38.62], [-1.51, 1.48, 37.22], [-0.61, 8.47, 35.79], [-1.51, 1.48, 34.5], [-0.6, 8.52, 32.9], [-1.52, 1.48, 31.82], [-3.33, 4.96, 42.8], [-5.46, 6.13, 41.56], [-2.73, 9.61, 40.05], [-5.46, 6.13, 38.62], [-3.34, 4.97, 37.22], [-5.46, 6.11, 35.79], [-3.35, 5.0, 34.34], [-5.47, 6.06, 32.9], [-3.29, 4.99, 31.57], [0.92, 2.64, 42.8], [-1.21, 3.8, 41.56], [-1.51, 1.48, 40.05], [-1.21, 3.8, 38.62], [0.92, 2.64, 37.22], [-1.21, 3.83, 35.8], [0.92, 2.61, 34.36], [-1.21, 3.83, 32.96], [0.88, 2.57, 31.61], [-0.9, 6.13, 42.8], [-3.03, 7.29, 41.56], [-3.34, 4.97, 40.05], [-3.03, 7.29, 38.62], [-0.9, 6.13, 37.22], [-3.03, 7.29, 35.79], [-0.91, 6.16, 34.36], [-3.03, 7.29, 32.87], [-0.86, 6.19, 31.62]], "largest_force_eV_per_A": 0.056}, "run_times": ["structure search with the learned potential PET-MAD and D3 (165 atoms): 356 s on 16 vCPUs (AMD EPYC).", "r²SCAN+rVV10 potentials and edges of a bulk crystal in our DFT code (10 atoms): 6 s on 16 vCPUs (AMD EPYC).", "HSE06 band edges of a bulk crystal in our DFT code (10 atoms): 10 s on 16 vCPUs (AMD EPYC).", "r²SCAN+rVV10 relaxation of a slab in our DFT code, 3 runs (45 to 165 atoms): 70 to 1,051 s each on 16 vCPUs (AMD EPYC, Intel Xeon).", "r²SCAN+rVV10 single point of a slab in our DFT code (165 atoms): 368 s on 60 vCPUs (AMD EPYC).", "r²SCAN+rVV10 single point of a slab in our DFT code, 2 runs (45 to 120 atoms): 49 to 122 s each on 16 vCPUs (AMD EPYC)."]}